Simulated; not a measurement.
{"material": "Fm-3m ZrO₂(110) on P-4m2 InGaSb₂(112) [zincblende (110)]", "family": "junctions of semiconductors and insulators", "design": {"substrate": "InGaSb2", "film": "ZrO2 Fm-3m", "fit": 1}, "method": "One abrupt interface between two stoichiometric slabs in vacuum, at 0 K, with the film strained to the substrate. Indices are on the axes of each space group's standard setting. Each crystal was relaxed beforehand in r²SCAN+rVV10 in VASP. The learned potential PET-MAD ranked its faces and endings, and with D3 chose the arrangement, and but for magnetic metals and some other magnets set the film's thinning and inner displacements and each slab's far face, which DFT holds as they are. r²SCAN+rVV10 in our DFT code (PAW, 480 eV, dipole correction) relaxed up to 6 Å on each side of the interface, and the same atoms of each slab alone, for up to three pairs of endings. The values are those of the pair with the highest work of separation less the cost of its two cuts, which is the potential's less what the bare slabs gain in DFT. Band edges are those of the unstrained bulk crystals in HSE06, plus any spin–orbit shift from r²SCAN in VASP, lined up by the atoms' potentials in each slab's middle, and followed to the interface along any field there.", "check_against_measurements": {"summary": "The valence offsets were compared with published measurements on 103 pairs, whatever face was measured, and the conduction offsets on 40, many of them derived from measured gaps. They were 0.91 and 0.93 eV off (root mean square). Half of the valence offsets were within 0.38 eV, but 19 missed by over 1 eV, and the worst by 3.9 eV. Sorted afterwards, those with a face that is said to be made neutral by a partly filled plane, or with a warning of a field, did no better than predicting no change, and those with a gap of over 6 eV were about 1.2 eV off. The work and the dipole are unchecked. About a fifth of the library was added after this comparison: most of its magnets, ordered alloys and semimetals, every crystal of over 24 atoms, and those with Pr, Nd or a noble gas.", "properties": {"valence offset": {"bar": "missed, with a mean error in a change of 0.92 eV, against a bar of 0.35 and 1.76 for predicting no change", "least_change_taken_as_resolved": "0.95 eV"}, "conduction offset": {"bar": "missed, with a mean error in a change of 0.70 eV, against a bar of 0.35 and 1.42 for predicting no change", "least_change_taken_as_resolved": "0.95 eV"}}}, "known_limit": "Our DFT code often warns that a k-mesh, which is shifted off Γ, lacks the crystal's symmetry. For 107 bulk crystals with that warning, the HSE06 gaps were within 0.1 eV of VASP's. Its effect on the slabs is untested.", "warnings": ["InGaSb₂ is a small ordered cell, which stands for a crystal whose mixed atoms are usually disordered. Its gap and band edges may differ from a random one's by a few tenths of an eV.", "Nothing tests how far the two crystals would react in time, or whether this interface could be grown. Other faces, endings or oxygen contents can give very different values."], "caution": "Some of these results are doubtful; see the notes after them.", "substrate": {"formula": "InGaSb2", "space_group": "P-4m2", "lattice_lengths_A": [4.445, 4.445, 6.388], "face": "(112)", "cells_in_the_ending": 1, "outer_planes_before_relaxing": "InGaSb₂, InGaSb₂ at 2.3 Å", "on_the_relaxed_bare_face": "each element's outermost atom lies at a depth of 0.0 Å for Sb, 0.8 Å for In and 0.9 Å for Ga", "hse06_gap_eV": 0.11, "r2scan_rvv10_gap_without_spin_orbit_coupling_eV": 0.06, "spin_orbit_coupling_included": true, "bare_ionisation_energy_eV": 4.49, "bare_electron_affinity_eV": 4.38}, "film": {"formula": "ZrO2", "space_group": "Fm-3m", "lattice_lengths_A": [5.081, 5.081, 5.081], "face": "(110)", "cells_in_the_ending": 1, "outer_planes_before_relaxing": "ZrO₂, ZrO₂ at 1.8 Å", "on_the_relaxed_bare_face": "each element's outermost atom lies at a depth of 0.0 Å for O and 0.3 Å for Zr", "note": "The lattice lengths are the unstrained crystal's, and the bare levels the strained film's.", "hse06_gap_eV": 5.0, "r2scan_rvv10_gap_without_spin_orbit_coupling_eV": 3.89, "spin_orbit_coupling_included": true, "bare_ionisation_energy_eV": 6.62, "bare_electron_affinity_eV": 1.62}, "fit": "3 cells of ZrO₂(110) on 1 of InGaSb₂(112), with [1-1-2] along [1-10], in 56.3 Å² and 139 atoms; the film is strained by +1.8% and +1.0% in the plane and −1.0% along its normal", "values": {"valence_offset_eV": -3.58, "conduction_offset_eV": 1.3, "work_of_separation_J_per_m2": 0.92, "shortest_distance_across_A": 1.82, "interface_dipole_eV": -1.46, "alignment": "straddling (type I), with the lower conduction edge in InGaSb₂ and the higher valence edge in InGaSb₂"}, "standard_errors": {}, "definitions": {"valence_offset_eV": "The film's valence edge less the substrate's.", "conduction_offset_eV": "The film's conduction edge less the substrate's.", "work_of_separation_J_per_m2": "The energy to part the interface into two relaxed slabs, with the film still strained.", "shortest_distance_across_A": "The shortest distance between an atom of the substrate and one of the film.", "interface_dipole_eV": "How far joining raises the film's levels against the substrate's, from where a common vacuum level puts them."}, "search": ["the learned potential PET-MAD, with D3's dispersion, relaxed 32 placings, and has a work of separation of 0.99 J/m² for this one", "InGaSb₂ ends, before relaxing and in one cell of its face, in InGaSb₂, InGaSb₂ at 2.3 Å", "ZrO₂ ends, before relaxing and in one cell of its face, in ZrO₂, ZrO₂ at 1.8 Å", "InGaSb₂'s indices are on its ordered cell's axes, and its (112) is the (110) face of its parent zincblende"], "other_endings": [], "bonding": "shortest distance across 1.82 Å (O–Ga, the film's atom first); contacts within 1.17 times their covalent radii and 0.7 Å of both atoms' shortest: O–Ga 1.8 per nm² at 1.82 Å, Zr–Sb 3.6 per nm² at 3.17–3.19 Å", "structure": {"cell_A": [[6.286, 0.0, 0.0], [0.0, 8.962, 0.0], [0.0, 0.0, 56.0]], "symbols": "Sb In Ga Sb Sb In Ga Sb Sb In Ga Sb Sb In Ga Sb Sb In Ga Sb Sb In Ga Sb Sb In Ga Sb Sb In Ga Sb Sb In Ga Sb Sb In Ga Sb Zr O O Zr O O Zr O O Zr O O Zr O O Zr O O Zr O O Zr O O Zr O O Zr O O Zr O O Zr O O Zr O O Zr O O Zr O O Zr O O Zr O O Zr O O Zr O O Zr O O Zr O O Zr O O Zr O O Zr O O Zr O O Zr O O Zr O O Zr O O Zr O O Zr O O Zr O O Zr O O Zr O O", "substrate_atoms": 40, "positions_from_the_learned_potential_A": [[1.5, 8.56, 7.34], [2.68, 1.99, 8.18], [2.7, 6.4, 8.25], [1.28, 4.32, 7.49], [4.77, 6.37, 9.87], [0.08, 8.69, 9.82], [0.04, 4.2, 9.87], [4.76, 2.04, 10.03], [1.57, 4.15, 12.08], [3.14, 6.47, 12.16], [3.14, 1.99, 12.16], [1.57, 8.79, 12.23], [4.71, 1.94, 14.32], [0.0, 4.26, 14.4], [0.0, 8.74, 14.4], [4.71, 6.58, 14.47], [1.57, 8.7, 16.56], [3.14, 2.06, 16.64], [3.14, 6.54, 16.64], [1.57, 4.38, 16.71], [4.71, 6.5, 18.8], [0.0, 8.82, 18.88], [0.0, 4.34, 18.88], [4.71, 2.17, 18.95], [1.57, 4.29, 21.04], [3.14, 6.61, 21.12], [3.14, 2.13, 21.12], [1.57, 8.93, 21.19], [4.67, 2.06, 23.33], [6.24, 4.37, 23.31], [6.28, 8.89, 23.35], [4.71, 6.72, 23.44], [1.63, 8.81, 25.46], [3.17, 2.19, 25.77], [3.13, 6.6, 25.62], [1.57, 4.48, 25.56], [4.48, 6.59, 27.86], [5.85, 8.93, 27.32], [6.2, 4.51, 27.62], [4.69, 2.39, 28.17], [3.36, 7.52, 48.34], [5.48, 8.23, 48.62], [1.41, 6.66, 48.66], [0.25, 7.48, 47.07], [0.15, 5.32, 46.83], [4.37, 6.78, 46.78], [3.7, 7.29, 44.84], [6.01, 7.85, 45.02], [1.85, 6.35, 44.88], [0.52, 7.3, 43.17], [0.51, 5.06, 43.17], [4.71, 6.54, 43.17], [3.66, 7.3, 41.39], [5.75, 8.05, 41.39], [1.57, 6.54, 41.39], [0.52, 7.3, 39.61], [0.51, 5.06, 39.62], [4.71, 6.54, 39.61], [3.66, 7.3, 37.84], [5.75, 8.05, 37.84], [1.57, 6.54, 37.84], [0.52, 7.3, 36.06], [0.51, 5.06, 36.06], [4.71, 6.54, 36.06], [3.71, 7.38, 34.35], [5.55, 8.23, 34.44], [1.29, 6.52, 34.2], [0.71, 7.13, 32.26], [0.54, 4.82, 32.25], [4.9, 6.55, 32.59], [3.82, 7.23, 30.94], [5.82, 7.98, 30.63], [1.86, 6.49, 30.73], [5.45, 1.54, 48.34], [1.29, 2.26, 48.62], [3.5, 0.68, 48.66], [2.35, 1.51, 47.07], [2.25, 8.31, 46.83], [0.18, 0.81, 46.78], [5.79, 1.31, 44.84], [1.82, 1.88, 45.02], [3.95, 0.38, 44.88], [2.61, 1.32, 43.17], [2.61, 8.05, 43.17], [0.52, 0.57, 43.17], [5.76, 1.32, 41.39], [1.56, 2.07, 41.39], [3.66, 0.57, 41.39], [2.61, 1.32, 39.61], [2.61, 8.05, 39.62], [0.52, 0.57, 39.61], [5.76, 1.32, 37.84], [1.56, 2.07, 37.84], [3.66, 0.57, 37.84], [2.61, 1.32, 36.06], [2.61, 8.05, 36.06], [0.52, 0.57, 36.06], [5.74, 1.33, 34.33], [1.38, 2.15, 34.26], [3.53, 0.77, 34.19], [2.52, 1.3, 32.37], [2.72, 7.91, 32.59], [0.62, 0.35, 32.52], [5.77, 1.06, 30.89], [1.25, 2.2, 30.82], [3.69, 0.44, 30.86], [1.26, 4.53, 48.34], [3.38, 5.25, 48.62], [5.6, 3.67, 48.66], [4.44, 4.49, 47.07], [4.34, 2.33, 46.83], [2.28, 3.79, 46.78], [1.6, 4.3, 44.84], [3.91, 4.87, 45.02], [6.04, 3.36, 44.88], [4.71, 4.31, 43.17], [4.7, 2.07, 43.17], [2.62, 3.56, 43.17], [1.56, 4.31, 41.39], [3.66, 5.06, 41.39], [5.76, 3.56, 41.39], [4.71, 4.31, 39.61], [4.7, 2.07, 39.62], [2.62, 3.56, 39.61], [1.56, 4.31, 37.84], [3.66, 5.06, 37.84], [5.76, 3.56, 37.84], [4.71, 4.31, 36.06], [4.7, 2.07, 36.06], [2.62, 3.56, 36.06], [1.51, 4.29, 34.31], [3.52, 5.18, 34.24], [5.67, 3.69, 34.33], [4.66, 4.37, 32.61], [5.02, 2.19, 32.36], [2.78, 3.41, 32.58], [1.88, 4.32, 30.72], [3.9, 4.96, 30.78], [1.11, 4.42, 28.99]], "relaxed_positions_A": [[1.5, 8.56, 7.34], [2.68, 1.99, 8.18], [2.7, 6.4, 8.25], [1.28, 4.32, 7.49], [4.77, 6.37, 9.87], [0.08, 8.69, 9.82], [0.04, 4.2, 9.87], [4.76, 2.04, 10.03], [1.57, 4.15, 12.08], [3.14, 6.47, 12.16], [3.14, 1.99, 12.16], [1.57, 8.79, 12.23], [4.71, 1.94, 14.32], [0.0, 4.26, 14.4], [0.0, 8.74, 14.4], [4.71, 6.58, 14.47], [1.57, 8.7, 16.56], [3.14, 2.06, 16.64], [3.14, 6.54, 16.64], [1.57, 4.38, 16.71], [4.71, 6.5, 18.8], [0.0, 8.82, 18.88], [0.0, 4.34, 18.88], [4.71, 2.17, 18.95], [1.57, 4.29, 21.04], [3.14, 6.61, 21.12], [3.14, 2.13, 21.12], [1.57, 8.93, 21.19], [4.66, 2.05, 23.35], [6.25, 4.34, 23.31], [6.28, 8.89, 23.33], [4.74, 6.7, 23.44], [1.62, 8.8, 25.47], [3.15, 2.17, 25.78], [3.16, 6.62, 25.59], [1.58, 4.49, 25.57], [4.45, 6.54, 27.9], [5.88, 8.84, 27.35], [6.2, 4.49, 27.62], [4.74, 2.34, 28.16], [3.33, 7.53, 48.35], [5.45, 8.24, 48.63], [1.38, 6.67, 48.67], [0.23, 7.49, 47.08], [0.13, 5.33, 46.84], [4.35, 6.79, 46.8], [3.67, 7.3, 44.85], [5.98, 7.86, 45.03], [1.82, 6.36, 44.89], [0.49, 7.31, 43.18], [0.49, 5.07, 43.18], [4.69, 6.55, 43.18], [3.63, 7.31, 41.4], [5.72, 8.06, 41.41], [1.54, 6.55, 41.4], [0.49, 7.31, 39.63], [0.49, 5.07, 39.63], [4.69, 6.55, 39.63], [3.63, 7.31, 37.85], [5.72, 8.06, 37.85], [1.54, 6.55, 37.85], [0.49, 7.31, 36.07], [0.49, 5.07, 36.07], [4.69, 6.55, 36.07], [3.68, 7.39, 34.35], [5.51, 8.24, 34.47], [1.26, 6.54, 34.22], [0.67, 7.15, 32.27], [0.51, 4.82, 32.27], [4.87, 6.56, 32.61], [3.79, 7.23, 30.94], [5.79, 8.0, 30.64], [1.82, 6.5, 30.75], [5.43, 1.55, 48.35], [1.26, 2.27, 48.63], [3.48, 0.69, 48.67], [2.32, 1.51, 47.08], [2.22, 8.32, 46.84], [0.16, 0.82, 46.8], [5.77, 1.32, 44.85], [1.79, 1.89, 45.03], [3.92, 0.39, 44.89], [2.59, 1.33, 43.18], [2.58, 8.06, 43.18], [0.5, 0.58, 43.18], [5.73, 1.33, 41.4], [1.53, 2.08, 41.41], [3.64, 0.58, 41.4], [2.59, 1.33, 39.63], [2.58, 8.06, 39.63], [0.5, 0.58, 39.63], [5.73, 1.33, 37.85], [1.53, 2.08, 37.85], [3.64, 0.58, 37.85], [2.59, 1.33, 36.07], [2.58, 8.06, 36.07], [0.5, 0.58, 36.07], [5.7, 1.34, 34.33], [1.34, 2.17, 34.29], [3.5, 0.78, 34.21], [2.49, 1.3, 32.38], [2.68, 7.93, 32.59], [0.58, 0.35, 32.55], [5.74, 1.08, 30.89], [1.23, 2.2, 30.85], [3.67, 0.46, 30.88], [1.24, 4.54, 48.35], [3.36, 5.26, 48.63], [5.57, 3.68, 48.67], [4.42, 4.5, 47.08], [4.32, 2.34, 46.84], [2.25, 3.8, 46.8], [1.58, 4.31, 44.85], [3.89, 4.88, 45.03], [6.01, 3.37, 44.89], [4.68, 4.32, 43.18], [4.68, 2.08, 43.18], [2.59, 3.57, 43.18], [1.54, 4.32, 41.4], [3.63, 5.07, 41.41], [5.73, 3.57, 41.4], [4.68, 4.32, 39.63], [4.68, 2.08, 39.63], [2.59, 3.57, 39.63], [1.54, 4.32, 37.85], [3.63, 5.07, 37.85], [5.73, 3.57, 37.85], [4.68, 4.32, 36.07], [4.68, 2.08, 36.07], [2.59, 3.57, 36.07], [1.49, 4.3, 34.29], [3.49, 5.2, 34.26], [5.63, 3.7, 34.35], [4.63, 4.38, 32.63], [5.0, 2.21, 32.38], [2.76, 3.42, 32.62], [1.86, 4.32, 30.72], [3.88, 4.98, 30.81], [1.11, 4.42, 29.0]], "largest_force_eV_per_A": 0.072}, "notes_on_the_results": {"warnings": ["r²SCAN inverts InGaSb₂'s bands, at least with spin–orbit coupling, so its shifts are those of its p and s levels at Γ, which were told apart once beforehand. Its edges are less sure for that.", "The joined cell has rearranged, moving an atom of O in ZrO₂ by 2.5 Å, and another search could end elsewhere.", "The crystals have begun to react or mix, and the values include that. These atoms have lost at least half of their shortest bonds to their own crystal, and are bonded to the other: 1 O of ZrO₂ (from Zr to Ga)."]}, "run_times": ["structure search with the learned potential PET-MAD and D3 (139 atoms): 390 s on 16 vCPUs (Intel Xeon).", "r²SCAN+rVV10 potentials and edges of a bulk crystal in our DFT code, 2 runs (3 to 4 atoms): 3 to 4 s each on 16 vCPUs (AMD EPYC).", "HSE06 band edges of a bulk crystal in our DFT code, 2 runs (3 to 4 atoms): 6 to 7 s each on 16 vCPUs (AMD EPYC, Intel Xeon).", "r²SCAN+rVV10 relaxation of a slab in our DFT code, 3 runs (40 to 139 atoms): 55 to 713 s each on 16 vCPUs (AMD EPYC).", "r²SCAN+rVV10 single point of a slab in our DFT code, 3 runs (40 to 139 atoms): 46 to 223 s each on 16 vCPUs (AMD EPYC)."]}